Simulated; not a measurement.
{"formula": "Ra2Ru7O18", "space_group": "P-1", "property": "Bader charges", "method": {"name": "r²SCAN, with Bader's analysis of the density", "program": "our DFT code", "known_error": "In our tests on over 100 crystals, our DFT code's and VASP's mean charges of an element differed by 0.01 e in the median, and by about 0.3 e at most, in perchlorates, where our DFT code's match a calculation with all the electrons."}, "notes": ["Sites are numbered by element in the order of the structure's list, and are given only where an element's atoms differ by 0.05 e or more.", "A Bader charge is not an oxidation state: in a salt it's usually smaller, and in an alloy it also counts how the atoms share the space.", "Our own script averages the atoms' charges, and gives any maximum of the density on a bond between two like atoms of a non-metal or metalloid to those atoms.", "The values leave out spin–orbit coupling.", "The remaining notes are on the crystal's structure and ground state.", "Nearly all the compounds of Ra from which the hull is built are copies of like elements' compounds, so a missing competing phase is likelier than usual.", "The magnetic orders were compared without spin–orbit coupling, which is strong on Ru, and can change which is lowest.", "r²SCAN can choose the wrong magnetic order, or give one to a crystal that really has none."], "caution": "The crystal's structure or ground state is in some doubt; see the notes after the results.", "values": {"mean_charges_e": {"Ra": 1.72, "Ru": 2.0, "O": -0.97}, "charges_of_unlike_sites_e": {"Ru1": 1.94, "Ru2": 2.05, "Ru3": 1.97, "Ru4": 2.02, "O1": -0.88, "O2": -0.99, "O3": -0.98, "O4": -0.96, "O5": -1.01, "O6": -1.03, "O7": -0.99, "O8": -1.01, "O9": -0.9}, "mean_basin_volumes_Å3": {"Ra": 25.1, "Ru": 10.3, "O": 11.7}}, "structure": {"cell": {"a": 6.839, "b": 7.191, "c": 7.563, "alpha": 93.68, "beta": 93.87, "gamma": 115.42}, "sites": [["Ra", "2i", 0.3184, 0.6899, 0.1283], ["Ru", "1a", 0, 0, 0], ["Ru", "2i", 0.1764, 0.3825, 0.6977], ["Ru", "2i", 0.1939, 0.8741, 0.6806], ["Ru", "2i", 0.3927, 0.2772, 0.3827], ["O", "2i", 0.0839, 0.7685, 0.4462], ["O", "2i", 0.0865, 0.265, 0.9112], ["O", "2i", 0.0996, 0.5992, 0.7655], ["O", "2i", 0.1038, 0.1327, 0.2513], ["O", "2i", 0.2668, 0.9907, 0.9235], ["O", "2i", 0.2867, 0.1714, 0.6093], ["O", "2i", 0.3187, 0.511, 0.4854], ["O", "2i", 0.476, 0.5607, 0.8066], ["O", "2i", 0.4867, 0.9088, 0.6637]], "relaxed_in": "r²SCAN", "starting_structure": "a guess, made by putting other elements into another crystal's structure, with its cell estimated from like compounds, by learned potentials and a fit to DFT's volumes"}, "ground_state": {"method": "r²SCAN", "program": "our DFT code", "energy_above_hull_meV_per_atom": 0, "magnetic_order": "antiferromagnetic"}, "notes_on_the_results": {"notes": ["The remaining notes are on the crystal's structure and ground state.", "A non-collinear magnetic order, of which none was calculated, is likely to be lower.", "The ground state's band edges weren't searched for again with spin–orbit coupling, so its gap with that may be too wide.", "Without a U, the gap in r²SCAN of a compound with moments on an open d shell can be several times too narrow."]}, "run_times": {"this_property": ["Our DFT code, r²SCAN single point with Bader charges (54 atoms, 72 k-points, spin-polarised): 5.1 min on 16 vCPUs (Intel Xeon)."]}}